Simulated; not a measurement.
{"formula": "BaNi3Ag2", "space_group": "P6/mmm", "property": "Bader charges", "method": {"name": "r²SCAN, with Bader's analysis of the density", "program": "our DFT code", "known_error": "In our tests on over 100 crystals, our DFT code's and VASP's mean charges of an element differed by 0.01 e in the median, and by about 0.3 e at most, in perchlorates, where our DFT code's match a calculation with all the electrons."}, "notes": ["A Bader charge is not an oxidation state: in a salt it's usually smaller, and in an alloy it also counts how the atoms share the space.", "Our own script averages the atoms' charges, and gives any maximum of the density on a bond between two like atoms of a non-metal or metalloid to those atoms.", "Electrons between the atoms, as in an electride, count as an atom's unless the density has a maximum there."], "caution": "The crystal's structure or ground state is in some doubt; see the notes after the results.", "structure": {"cell": {"a": 5.411, "c": 4.217}, "sites": [["Ba", "1a", 0, 0, 0], ["Ni", "3g", 0.5, 0, 0.5], ["Ag", "2c", "1/3", "2/3", 0]], "relaxed_in": "r²SCAN", "starting_structure": "a guess, made by putting other elements into a known structure and scaling its cell"}, "values": {"mean_charges_e": {"Ba": 1.22, "Ni": -0.18, "Ag": -0.34}, "mean_basin_volumes_Å3": {"Ba": 23.4, "Ni": 15.8, "Ag": 18.1}}, "ground_state": {"method": "r²SCAN", "program": "our DFT code", "energy_above_hull_meV_per_atom": 302, "magnetic_order": "ferromagnetic", "kind_of_order_is_decided_in_this_method": false}, "notes_on_the_results": {"notes": ["The remaining notes are on the crystal's structure and ground state.", "The magnetic order is undecided, since the lowest states are too close to rank with confidence. DFT often gives a metal weak moments that the real one lacks, so this one's may not be real."]}, "run_times": {"this_property": ["Our DFT code, r²SCAN single point with Bader charges (6 atoms, 972 k-points, spin-polarised): 62 s on 4 vCPUs (AMD EPYC)."]}}